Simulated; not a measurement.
{"reaction": "Rh(hfac)(CO) + HI → RhH(hfac)I(CO)", "what": "Oxidative addition in the gas: the metal inserts into the I–H bond of HI.", "abbreviations": {"hfac": "hexafluoroacetylacetonate, C5HO2F6"}, "about": "One reaction of two uncharged molecules in the gas. The first is a precursor for atomic layer or chemical vapour deposition, a fragment of one or the product of its earlier exchanges, and the other a co-reactant, etchant, by-product or radical that it may meet. Such reactions run where doses overlap, and are only analogues of those on a surface. The reaction was listed by rule, so the same pair may react faster in another way, and its molecules may never have been made. Each is taken as a monomer, though some, such as BH3 and many of Al's, dimerise. Formulas show which atoms are joined, and no multiple bonds.", "method": {"program": "PySCF 2.15.1, in Gaussian basis sets with density fitting. Elements beyond Kr have scalar-relativistic core potentials, and lighter ones no relativity.", "search": "The learned potential OrbMol-v2 searched each molecule's shapes, conformers and spins. It sought the path from random guesses with the bonds half made, and by drawing the free molecules together, and followed each saddle down on both sides. Isomers of one complex are taken to interconvert freely.", "structures": "The lowest few forms of each molecule and the lowest path's saddles were relaxed in ωB97X-D3(BJ), in def2-TZVP with def2-SVP on C and H. So were that path's intermediates, and the reactants' complex and the deepest one where the potential binds them by over 34 kJ/mol, in one whole spin. That functional also gave the harmonic vibrations (by finite differences), the dipoles, the Mayer bond orders and the Hirshfeld charges, whose free atoms are spherical, spin-restricted Hartree–Fock ones.", "energies": "Single points on those structures in def2-TZVPD, with no counterpoise correction. ωB97M-V is the main method, and each molecule has the spin that is lowest in it. Open shells are unrestricted, and so is a singlet saddle, pair's complex or molecule with a partly filled d shell, where ωB97X-D3(BJ) finds that lower. Those states were tested for stability only in that functional, from which the others start. The d⁰ molecules of Cr, Ru and Os were tested too, unless a doubt says otherwise, but are taken as open shells only where all four functionals prefer that by 8 kJ/mol or more, since exact exchange favours it. Other singlet molecules are restricted and untested. r²SCAN has no exact exchange, and usually puts barriers too low. Spin–orbit coupling is left out, but for the levels of free O, OH and halogen atoms, which are from separate first-order PBE0 runs in our DFT code.", "thermal_terms": "Ideal gases at 1 bar, of rigid rotors with unscaled harmonic vibrations, each in one conformer. The entropy of modes under about 100 cm⁻¹ is damped by Grimme's formula. All the methods share these terms.", "rates": "Transition-state theory from the free reactants over each saddle, with Eckart's tunnelling. That is in series with their meeting, as hard spheres 5 Å across, and with the products' parting, by detailed balance with such a meeting (or for a single product, with its falling apart at kT/h). They're forward rates, in the limit of high pressure, with any complex in a steady state. An error of 10 kJ/mol changes one eightfold at 300 °C. The shared entropies' error can be tenfold too, and isn't in the spread."}, "known_errors": ["Against measurements on small molecules, ωB97M-V missed three of our five marks. Its reaction enthalpies are off by 7 kJ/mol on average (8%) in 27 cases with no transition metal, which passed, and by 20 (24%) in 14 with one, which missed. Its 16 rates of abstraction are off threefold on average, which passed. Its 12 other rates are off twentyfold, and their changes between like cases by 106%, which missed. The worst are its only two of transition metals: Ti(NMe2)4 with NH3 is ten million times too slow, for no known reason, and Fe(CO)4 with H2, which changes spin, 20,000 times too fast. Its 20 activation energies are off by 7 kJ/mol (42%), which missed. In that order CCSD(T), which lacks that Ti case, is off by 6%, 16%, elevenfold, eightfold and 21%. Four more cases have no calculated rate. Nearly all the rates are of silanes and germanes, and none is of Mo, W, Ru, Rh or Ir, nor of an exchange between centres, a silylation, an addition to an oxo or a transfer of O.", "In 47 random cases with a rate, most of them small, a separate search from other random starts gave one over ten times higher in 1 (2%), by 300,000 times, and over ten times lower in 2.", "DFT refines only the potential's lowest saddle for a stage, unless that fails. "], "molecules": {"Rh(hfac)(CO)": {"spin": "singlet", "other_spins_over_it_kJ_mol": {"triplet": {"ωB97M-V": 22.5, "PW6B95-D3(BJ)": 30.1, "PBE0-D3(BJ)": 24.9, "r²SCAN-D4": 31.2}}, "charges_e": ["Rh +0.31"], "dipole_D": 1.5, "symmetry_number": 1}, "HI": {"spin": "singlet", "reacting_bonds": ["I–H 1.61 Å, order 0.99"], "charges_e": ["I -0.06"], "dipole_D": 0.51, "symmetry_number": 1}, "RhH(hfac)I(CO)": {"spin": "singlet", "reacting_bonds": ["Rh–I 2.55 Å, order 1.06", "Rh–H 1.49 Å, order 0.95"], "charges_e": ["Rh +0.38"], "dipole_D": 2.22, "symmetry_number": 1}}, "the_parted_bond_in_the_product": "I–H 2.85 Å, order 0.04", "reaction_enthalpy_at_298_K_kJ_mol": {"ωB97M-V": -144.2, "PW6B95-D3(BJ)": -145.0, "PBE0-D3(BJ)": -156.6, "r²SCAN-D4": -177.8, "range": "33.6 kJ/mol, 22% of their mean size", "signs": "agree"}, "of_which_zero_point_kJ_mol": 10.8, "reaction_entropy_at_298_K_J_mol_K": -148.9, "ωB97M-V_reaction_free_energy_at_1_bar_kJ_mol": {"100 °C": -88.2, "200 °C": -72.6, "300 °C": -57.1, "400 °C": -41.6}, "paths": [{"whole_spin": "singlet", "tries": 80, "path": "The lowest found. A lower one may exist.", "stages": [{"no_barrier": "On the potential the free reactants can fall together into the product with no barrier. ωB97X-D3(BJ) single points at 24 places on that approach, from +2 to -173 kJ/mol over those molecules in their lowest spins, show none over 4 kJ/mol, though one between two of them wouldn't show, and that functional and basis tend to bind more than ωB97M-V does."}], "lowest_complexes_found": [{"what": "the reactants' complex", "enthalpy_over_the_free_reactants_at_298_K_kJ_mol": {"ωB97M-V": -98.3, "PW6B95-D3(BJ)": -100.8, "PBE0-D3(BJ)": -106.7, "r²SCAN-D4": -111.1, "range": "12.8 kJ/mol, 12% of their mean size", "signs": "agree"}, "entropy_at_298_K_J_mol_K": -142.7, "parting": ["I–H 1.61 Å, order 0.95"], "forming": ["Rh–I 2.58 Å, order 0.64", "Rh–H 3.15 Å, order 0.00"], "charge_on_the_first_reactants_atoms_e": -0.25}]}], "rates": {"no_saddle": "The methods enter only by the reaction's free energy, so their agreement says nothing of the rate's error.", "°C": [100, 200, 300, 400], "log10_rate_constant_cm3_per_molecule_and_s": {"hard spheres": [-9.6, -9.6, -9.5, -9.5]}, "ωB97M-V_log10_chance_per_collision": [0.0, 0.0, 0.0, 0.0], "ωB97M-V_limited_at_300_°C_by": "the reactants' meeting, so this is only a ceiling, and the need to line up can make the real rate far lower"}, "doubts": ["A single product has to lose its energy in collisions, so at a reactor's low pressure the rate can be far lower, or the product may fall apart in another way."], "run_times": ["search over shapes, conformers and spins, with the learned potential OrbMol-v2, 3 runs (2 to 19 atoms): 7 to 93 s each on 4 vCPUs (Intel Xeon).", "ωB97X-D3(BJ) relaxations and vibrations, and single points in four functionals, in PySCF (17 atoms): 8,843 s on 16 vCPUs (AMD EPYC).", "ωB97X-D3(BJ) relaxations and vibrations, and single points in four functionals, in PySCF (2 atoms): 11 s on 4 vCPUs (AMD EPYC).", "ωB97X-D3(BJ) relaxations and vibrations, and single points in four functionals, in PySCF (19 atoms): 3,451 s on 32 vCPUs (Intel Xeon).", "search for a reaction's path, with the learned potential OrbMol-v2 (19 atoms): 552 s on 16 vCPUs (AMD EPYC).", "ωB97X-D3(BJ) single points along a path, in PySCF (19 atoms): 4,094 s on 32 vCPUs (AMD EPYC).", "ωB97X-D3(BJ) relaxation of a complex, its vibrations, and single points in four functionals, in PySCF (19 atoms): 4,579 s on 32 vCPUs (Intel Xeon)."]}